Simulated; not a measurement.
{"formula": "La2NiIr3", "space_group": "R-3m", "property": "Bader charges", "method": {"name": "r²SCAN, with Bader's analysis of the density", "program": "our DFT code", "known_error": "In our tests on over 100 crystals, our DFT code's and VASP's mean charges of an element differed by 0.01 e in the median, and by about 0.3 e at most, in perchlorates, where our DFT code's match a calculation with all the electrons."}, "notes": ["A Bader charge is not an oxidation state: in a salt it's usually smaller, and in an alloy it also counts how the atoms share the space.", "Our own script averages the atoms' charges, and gives any maximum of the density on a bond between two like atoms of a non-metal or metalloid to those atoms.", "Electrons between the atoms, as in an electride, count as an atom's unless the density has a maximum there.", "The values leave out spin–orbit coupling."], "structure": {"cell": {"a": 5.482, "c": 12.662}, "sites": [["La", "6c", 0, 0, 0.3736], ["Ni", "3a", 0, 0, 0], ["Ir", "9d", 0.5, 0, 0.5]], "relaxed_in": "r²SCAN", "starting_structure": "a guess, made by putting other elements into another crystal's structure, and relaxing or resizing it with learned potentials"}, "values": {"mean_charges_e": {"La": 1.41, "Ni": -0.11, "Ir": -0.91}, "mean_basin_volumes_Å3": {"La": 18.6, "Ni": 13.0, "Ir": 19.9}}, "ground_state": {"method": "r²SCAN", "program": "our DFT code", "energy_above_hull_meV_per_atom": 0, "magnetic_order": "none"}, "run_times": {"this_property": ["Our DFT code, r²SCAN single point with Bader charges (6 atoms, 1,024 k-points): 23 s on 4 vCPUs (AMD EPYC)."]}}